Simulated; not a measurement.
{"formula": "Fr5NbS4Cl2", "space_group": "Amm2", "property": "Bader charges", "method": {"name": "r²SCAN+rVV10, with Bader's analysis of the density", "program": "our DFT code", "known_error": "In our tests on over 100 crystals, our DFT code's and VASP's mean charges of an element differed by 0.01 e in the median, and by about 0.3 e at most, in perchlorates, where our DFT code's match a calculation with all the electrons."}, "notes": ["A Bader charge is not an oxidation state: in a salt it's usually smaller, and in an alloy it also counts how the atoms share the space.", "Our own script averages the atoms' charges, and gives any maximum of the density on a bond between two like atoms of a non-metal or metalloid to those atoms.", "The values leave out spin–orbit coupling.", "The remaining notes are on the crystal's structure and ground state.", "Nearly all the compounds of Fr from which the hull is built are copies of like elements' compounds, so a missing competing phase is likelier than usual.", "The gap in r²SCAN+rVV10 is typically 20 to 30% too narrow, by our tests."], "values": {"mean_charges_e": {"Fr": 0.84, "Nb": 1.95, "S": -1.11, "Cl": -0.86}, "mean_basin_volumes_Å3": {"Fr": 43.6, "Nb": 14.7, "S": 39.1, "Cl": 37.5}}, "structure": {"cell": {"a": 10.5, "b": 11.52, "c": 8.195}, "sites": [["Fr", "2a", 0, 0, 0], ["Fr", "8f", 0.2621, 0.1854, 0.4845], ["Nb", "2b", 0.5, 0, 0.9612], ["S", "4c", 0.3205, 0, 0.1198], ["S", "4e", 0.5, 0.1582, 0.7947], ["Cl", "4d", 0, 0.2387, 0.7366]], "relaxed_in": "r²SCAN+rVV10", "starting_structure": "a guess, made by putting other elements into another crystal's structure, with its cell estimated from like compounds, by learned potentials and a fit to DFT's volumes"}, "ground_state": {"method": "r²SCAN+rVV10", "program": "our DFT code", "energy_above_hull_meV_per_atom": 74, "magnetic_order": "none"}, "notes_on_the_results": {"notes": ["The basins leave out 6% of the cell, where the density is under 0.001 electrons per bohr³."]}, "run_times": {"this_property": ["Our DFT code, r²SCAN+rVV10 single point with Bader charges (12 atoms, 96 k-points): 1.8 min on 4 vCPUs (Intel Xeon)."]}}